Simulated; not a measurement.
{"subject": "Segregation of Cu to the Σ5 (001) twist boundary of Rh (fcc)", "series": ["Guests at the Σ5 (001) twist boundary of Rh (fcc), in which the guest changes", "Cu at the grain boundaries of Rh (fcc), in which the boundary changes", "Cu at the Σ5 (001) twist boundary of fcc metals, in which the host changes"], "method": "Plane-wave PAW r²SCAN, at a cutoff of 450 eV, with no spin–orbit coupling, zero-point energy or entropy. The periodic cell has 150 sites and one guest for every 0.72 nm² of the boundary, 8.5 Å from its images. Its size is fixed, and its second boundary, whose atoms are held, is 13.6 Å away. The learned potential PET-MAD proposed forms at the boundary from 35 starts. r²SCAN relaxed 12 of those forms, mostly the likeliest to be lowest. The perfect crystal, in a cell of 108 sites, was searched likewise. The starts had the guest both on sites and in holes, and an atom that it replaces goes to the perfect crystal. The boundary has more symmetry than the whole cell, so some of the forms that were relaxed may be near copies. Only the lowest of any that match is listed. A guest beside a vacancy wasn't tried, and a large one may lie lower there. Relaxations ran to 0.015 eV/Å, looser than the program's default, on 5 k-points with a Gaussian smearing of 0.25 eV. Each energy is a single point on 27 k-points, at a smearing of 0.15 eV, with a search for lower electronic states, extrapolated to no smearing. In those the program solves a few k-points and interpolates to the rest, which isn't its default, and the search's trials take a coarser mesh. The other cells' meshes are about as dense. The other methods are such single points on r²SCAN's lowest structures, scaled to their own volume of Rh: PBEsol (360 eV, lengths × 0.9943) and RPBE (360 eV, lengths × 1.0142). Neighbours are an element's atoms up to 1.25 times as far as its nearest. A segregation energy is a form's energy less that of the guest's lowest form in the perfect crystal, so a negative one means that the boundary binds it. Whether the guest would dissolve or precipitate isn't tested.", "known_errors": "In our tests on 14 cases in metals, twice the area moved the lowest segregation energy by 0.04 eV on average (6% of the mean size, and at most 0.20 eV), and the change in the work of separation by 0.05 eV on average (5% of the mean size, and at most 0.39 eV). Harder searches on other potentials found a form over 0.05 eV lower, in the bulk or at the boundary, in none of 40 random cases, and on the faces in 1 of 40.", "lab_check": "This sort missed its lab check, of segregation energies in metals. Differences between guests' enthalpies in one metal were off by 0.43 eV, or 139% of their measured size. The median of three of our higher-energy boundaries stood for a polycrystal. Ours is the lowest site's energy at 0 K, while a measurement is made hot, and averages over many sites.", "clean_boundary": {"method": "r²SCAN", "crystal": "fcc", "sigma": 5, "disorientation_deg": 36.87, "energy_J_m2": 1.203, "excess_volume_A": 0.25, "work_of_separation_J_m2": 4.09, "roomiest_hole_radius_A": 2.0, "roomiest_hole_radius_in_the_bulk_A": 1.9, "repeat_in_coincidence_cells": 1, "found_by": "A search of 1,241 trials on interatomic potentials, ranked by the learned PET-MAD, varied the grains' slide, the boundary's number of atoms and its repeat, at the crystal's composition. r²SCAN relaxed the lowest candidates, and this is the lowest of those that ended soundly, or the simplest that ties with it. Another form lies within 3% of its energy."}, "in_the_perfect_crystal": [{"form": "in place of Rh", "r²SCAN": {"site_without_the_guest": {"neighbours": "12 Rh at a mean 2.69 Å", "Voronoi_volume_A3": 13.7}, "guest_to_neighbours_A": {"Rh": [2.68, 2.68, 2.68, 2.68, 2.68, 2.68, 2.68, 2.68, 2.68, 2.68, 2.68, 2.68]}, "guest_Voronoi_volume_A3": 13.6, "largest_move_of_the_host_A": 0.01, "guest_Bader_charge_e": 0.24}}], "at_the_boundary": [{"form": "in place of Rh, 1.1 Å from the plane", "r²SCAN": {"site_without_the_guest": {"neighbours": "10 Rh at a mean 2.66 Å", "Voronoi_volume_A3": 14.5}, "guest_to_neighbours_A": {"Rh": [2.45, 2.61, 2.61, 2.63, 2.64, 2.65, 2.65, 2.68, 2.73, 2.75]}, "guest_Voronoi_volume_A3": 14.3, "largest_move_of_the_host_A": 0.05, "guest_Bader_charge_e": 0.21, "segregation_energy_eV": -0.21}}, {"form": "in place of Rh, 3.0 Å from the plane (the tightest site)", "r²SCAN": {"site_without_the_guest": {"neighbours": "12 Rh at a mean 2.67 Å", "Voronoi_volume_A3": 13.5}, "guest_to_neighbours_A": {"Rh": [2.63, 2.63, 2.63, 2.63, 2.64, 2.64, 2.64, 2.65, 2.7, 2.7, 2.7, 2.7]}, "guest_Voronoi_volume_A3": 13.2, "largest_move_of_the_host_A": 0.05, "guest_Bader_charge_e": 0.23, "segregation_energy_eV": -0.19}}, {"form": "in place of Rh, 0.9 Å from the plane (the roomiest site)", "r²SCAN": {"site_without_the_guest": {"neighbours": "12 Rh at a mean 2.77 Å", "Voronoi_volume_A3": 15.3}, "guest_to_neighbours_A": {"Rh": [2.73, 2.73, 2.73, 2.73, 2.75, 2.76, 2.76, 2.77, 2.79, 2.79, 2.79, 2.8]}, "guest_Voronoi_volume_A3": 15.2, "largest_move_of_the_host_A": 0.02, "guest_Bader_charge_e": 0.23, "segregation_energy_eV": -0.18}}], "lowest_form": {"segregation_energy_eV": {"r²SCAN": -0.21, "PBEsol": -0.24, "RPBE": -0.2}, "agreement": "The methods agree on the sign. In r²SCAN, PBEsol and RPBE the boundary binds the guest. They span 0.04 eV, or 17% of the largest."}, "cohesion": {"method": "The cell is parted at the weakest cut that was found for the clean boundary (others may be as weak) by 13 Å of vacuum, with a dipole correction, and relaxed. The change in the work of separation is the guest's energy on the faces less that in its lowest form at the boundary (Rice and Wang's measure), so a positive one strengthens it and a negative one embrittles it. This is ideal brittle parting, with no plasticity, and it matters only as far as the guest gathers there. r²SCAN relaxed 3 of the potential's forms on the faces.", "lab_check": "This sort passed its lab check, of the sign of a guest's effect on cohesion in metals. Most of those measurements are loose, and the size of the change is unchecked.", "with_the_guest_in_its_lowest_form_on_or_just_under_either_face": {"form": "in place of Rh, in the outermost plane of a face", "r²SCAN": {"site_without_the_guest": {"neighbours": "8 Rh at a mean 2.66 Å"}, "guest_to_neighbours_A": {"Rh": [2.62, 2.62, 2.62, 2.62, 2.69, 2.69, 2.69, 2.69]}, "largest_move_of_the_host_A": 0.02, "guest_Bader_charge_e": 0.16, "change_in_work_function_eV": -0.05, "segregation_energy_eV": -0.51}, "change_in_work_of_separation_eV_per_guest": {"r²SCAN": -0.3, "PBEsol": -0.32, "RPBE": -0.3}, "at_this_coverage": {"r²SCAN": {"J_m2": -0.07, "percent_of_the_clean_work": -1.6}}, "agreement": "The methods agree on the sign. In r²SCAN, PBEsol and RPBE it lowers the work of separation of the boundary. They span 0.02 eV, or 6% of the largest."}, "with_the_guest_left_where_that_cut_finds_it": "the same form"}, "structure": {"about": "The lowest form at the boundary, relaxed in r²SCAN, in Å, from the guest outwards. The boundary is normal to z.", "cell": [[6.009, 6.009, 0.0], [-6.009, 6.009, 0.0], [-1.795, 2.99, 29.013]], "atoms": "Cu 0.00 0.00 0.00; Rh -0.66 0.70 -2.26; Rh 0.55 -1.75 1.85; Rh 1.77 0.64 1.82; Rh 2.35 -1.19 -0.01; Rh -1.22 -2.33 0.00; Rh -1.85 -0.55 1.81; Rh -0.66 1.82 1.81; Rh 1.11 2.44 -0.02; Rh 0.55 -1.73 -2.04; Rh -2.45 1.23 -0.23; Rh 1.79 1.84 -2.30; Rh -0.05 0.05 3.72; Rh 1.13 -3.55 0.00; Rh 3.56 1.25 -0.24; Rh 2.98 -0.52 -2.29; Rh -3.02 -0.53 -2.28; Rh -3.67 -1.19 0.00; Rh -1.23 3.66 0.01; Rh -1.86 -2.96 -2.30; Rh -1.87 3.05 -2.29; Rh 1.15 0.05 -4.10; Rh -1.22 -1.13 -4.10; Rh 2.36 -1.16 3.72; Rh 4.15 -0.55 1.81; Rh -1.26 -2.36 3.72; Rh -0.66 -4.17 1.81; Rh 1.16 2.43 3.72; Rh 2.95 3.02 1.80; Rh -2.45 1.24 3.73; Rh -4.24 0.64 1.81; Rh 0.56 4.24 1.85; Rh -3.05 3.03 1.81; Rh 0.56 4.27 -2.06; Rh -0.04 2.48 -4.10; Rh -2.44 1.26 -4.14; Rh 1.78 -4.17 -2.30; Rh 2.35 -2.34 -4.11; Rh 1.16 -3.57 3.72; Rh 3.56 1.24 3.73; Rh -3.65 -1.16 3.73; Rh -1.26 3.64 3.72; Rh -0.03 -3.53 -4.11; Rh 3.56 1.27 -4.15; Rh -0.66 -5.32 -2.29; Rh 0.55 -1.76 5.63; Rh 1.76 0.63 5.62; Rh -1.84 -0.56 5.63; Rh -0.65 1.85 5.62; Rh -3.65 -2.34 -4.11; Rh 5.98 0.02 0.00; Rh -0.63 0.66 -6.02; Rh 0.56 -1.74 -6.02; Rh -4.85 0.05 -4.11; Rh 4.78 -1.14 -4.11; Rh 1.75 1.87 -6.02; Rh 2.96 -0.55 -6.03; Rh -3.05 -0.55 -6.03; Rh -1.84 -2.93 -6.02; Rh -1.84 3.07 -6.02; Rh -0.65 -4.16 5.62; Rh 4.17 -0.57 5.62; Rh 2.95 3.04 5.63; Rh 0.56 4.25 5.62; Rh -4.25 0.64 5.62; Rh -3.06 3.05 5.63; Rh -0.05 6.06 3.73; Rh 0.56 4.27 -6.02; Rh 1.76 -4.14 -6.02; Rh -0.04 0.05 7.53; Rh 2.36 -1.17 7.53; Rh -1.24 -2.36 7.53; Rh 1.16 2.45 7.52; Rh 1.17 0.07 -7.92; Rh -2.45 1.24 7.52; Rh -0.63 -5.35 -6.02; Rh -1.24 -1.14 -7.92; Rh -0.05 2.46 -7.92; Rh -2.44 1.26 -7.93; Rh 1.16 -3.56 7.53; Rh 3.55 1.24 7.53; Rh -3.65 -1.16 7.53; Rh -1.24 3.65 7.53; Rh 2.36 -2.35 -7.92; Rh -0.05 -3.55 -7.92; Rh 3.57 1.26 -7.92; Rh -3.65 -2.35 -7.92; Rh 4.77 -1.14 -7.92; Rh 0.55 -1.75 9.43; Rh 1.76 0.64 9.42; Rh -1.85 -0.56 9.42; Rh -0.65 1.84 9.43; Rh -0.04 6.06 7.53; Rh -0.64 0.65 -9.82; Rh 1.17 -5.94 -7.92; Rh 0.56 -1.74 -9.82; Rh 1.77 1.86 -9.82; Rh 2.96 -0.54 -9.82; Rh -3.05 -0.54 -9.82; Rh -0.65 -4.17 9.43; Rh 2.97 3.05 9.43; Rh -4.25 0.64 9.43; Rh 0.56 4.26 9.43; Rh -3.04 3.05 9.43; Rh -1.85 -2.95 -9.82; Rh 0.56 4.27 -9.82; Rh 1.77 -4.15 -9.83; Rh -1.85 5.45 9.43; Rh 4.16 -2.94 -9.83; Rh -0.64 -5.36 -9.82; Rh -0.05 0.04 11.34; Rh 1.16 2.45 11.30; Rh 2.37 -1.15 11.34; Rh -1.25 -2.34 11.34; Rh -2.44 1.23 11.34; Rh 1.17 0.05 -11.74; Rh -1.26 -1.14 -11.74; Rh 3.57 1.23 11.34; Rh -0.04 2.46 -11.70; Rh -3.63 -1.15 11.34; Rh -1.25 3.66 11.34; Rh -2.45 1.25 -11.74; Rh 2.36 -2.33 -11.74; Rh -0.04 -3.55 -11.70; Rh 3.56 1.25 -11.74; Rh -3.65 -2.33 -11.74; Rh -4.85 2.45 11.30; Rh 4.75 -1.14 -11.74; Rh -0.05 6.05 11.34; Rh 1.17 -5.96 -11.74; Rh 0.58 -1.77 13.16; Rh 1.74 0.66 13.16; Rh -0.63 1.87 13.16; Rh -1.84 -0.55 13.41; Rh -0.62 0.67 -13.56; Rh 0.53 -1.76 -13.56; Rh 1.74 1.88 -13.56; Rh -0.63 -4.14 13.16; Rh 2.95 3.03 13.16; Rh 0.58 4.24 13.16; Rh -3.06 3.03 13.16; Rh -4.27 0.66 13.16; Rh -1.83 -2.97 -13.56; Rh 2.96 -0.55 -13.81; Rh -3.05 -0.55 -13.81; Rh 0.53 4.25 -13.56; Rh 1.74 -4.13 -13.56; Rh 4.18 -2.97 -13.56; Rh -0.62 -5.34 -13.56; Rh -1.84 5.45 13.41"}, "run_times": ["relaxations with the learned potential PET-MAD, which propose the guest's sites, 3 runs (108 to 150 atoms): 116 to 122 s each on 16 vCPUs (AMD EPYC).", "r²SCAN relaxation, 17 runs (108 to 150 atoms): 100 to 425 s each on 8 vCPUs (AMD EPYC).", "r²SCAN single point, with a search for lower electronic states, in the DFT code, 3 runs (108 to 150 atoms): 33 to 117 s each on one H200.", "PBEsol stresses of the perfect crystal, for its lattice, in the DFT code (1 atoms): 6 s on 16 vCPUs (AMD EPYC).", "PBEsol single point, with a search for lower electronic states, in the DFT code, 2 runs (108 atoms): 144 to 349 s each on 8 vCPUs (AMD EPYC).", "RPBE stresses of the perfect crystal, for its lattice, in the DFT code (1 atoms): 5 s on 16 vCPUs (AMD EPYC).", "RPBE single point, with a search for lower electronic states, in the DFT code, 2 runs (108 atoms): 247 to 345 s each on 8 vCPUs (AMD EPYC).", "r²SCAN single point, with a search for lower electronic states, in the DFT code, 9 runs (150 atoms): 1,042 to 10,443 s each on 16 vCPUs (AMD EPYC, Intel Xeon).", "PBEsol single point, with a search for lower electronic states, in the DFT code, 2 runs (150 atoms): 567 to 1,100 s each on 16 vCPUs (AMD EPYC 9R45, Intel Xeon).", "PBEsol single point, with a search for lower electronic states, in the DFT code, 2 runs (150 atoms): 31 to 41 s each on one H200.", "RPBE single point, with a search for lower electronic states, in the DFT code, 2 runs (150 atoms): 764 to 3,119 s each on 16 vCPUs (Intel Xeon, Intel Xeon 6975P-C).", "RPBE single point, with a search for lower electronic states, in the DFT code, 2 runs (150 atoms): 27 to 40 s each on one H200.", "r²SCAN relaxation (150 atoms): 25 s on one H200.", "r²SCAN relaxation, 4 runs (150 to 151 atoms): 390 to 945 s each on 16 vCPUs (Intel Xeon, Intel Xeon 6975P-C).", "r²SCAN single point, with a search for lower electronic states, in the DFT code, in which at least one calculation stopped for want of memory: 294 s on 16 vCPUs (Intel Xeon).", "r²SCAN single point, with a search for lower electronic states, in the DFT code (150 atoms): 1,701 s on 32 vCPUs (AMD EPYC)."]}